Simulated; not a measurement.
{"material": "amorphous Si₆₅Ta₃₅ oxynitride with 23% N", "family": "silicate, aluminate and oxynitride glasses", "design": {"Al": 0, "Mg": 0, "Sr": 0, "La": 0, "Y": 0, "Sc": 0, "Ta": 35, "Ti": 0, "nitrogen": 23}, "nominal_atomic_percent": {"Si": 22.03, "Ta": 11.86, "O": 50.9, "N": 15.21}, "method": "One small cell of this glass, which a learned potential quenched from the melt. r²SCAN in the DFT code relaxed the atoms without spin, in a cell whose volume the potential had set, and HSE06 was run on the result. A gap lies between a cell's highest filled and lowest empty levels at Γ, so tail and defect states count. The formation energy is from the elements' crystals and O₂ and N₂ molecules, with no correction. The quench is many orders of magnitude faster than any real melt's, and the glass has no hydrogen or pores, so a deposited film may be denser or lighter. This composition may crystallise, unmix or lose nitrogen when it is really melted.", "check_against_measurements": "None of these values has been checked against measurements.", "atoms_in_the_cell": {"N": 12, "O": 41, "Si": 17, "Ta": 10}, "shows_crystalline_order": false, "formation_energy_ev_per_atom": -2.432, "r2scan_gap_ev": 3.089, "hse06_gap_ev": 3.97, "relaxation": {"converged": true, "steps": 10, "energy_change_ev": -0.344, "largest_force_left_ev_per_angstrom": 0.034}, "structure_from_the_learned_potential": {"cubic_cell_side_angstrom": 10.553, "positions_angstrom": {"N": [[6.154, 5.58, 4.267], [0.1, 9.301, 5.053], [3.875, 0.579, 2.264], [2.001, 6.25, 8.065], [9.298, 2.612, 5.518], [9.095, 5.389, 4.535], [9.711, 7.587, 10.033], [5.674, 8.025, 8.093], [3.876, 6.686, 3.084], [10.229, 3.75, 2.436], [8.636, 2.268, 8.294], [4.022, 6.744, 0.017]], "O": [[0.997, 5.542, 10.28], [2.174, 0.273, 0.054], [5.555, 5.166, 1.698], [1.382, 10.418, 7.756], [5.386, 3.006, 3.304], [2.018, 2.335, 1.337], [3.82, 4.062, 8.841], [5.97, 1.65, 0.566], [8.859, 5.978, 1.518], [7.112, 7.288, 0.069], [8.731, 3.696, 0.146], [9.478, 4.931, 8.522], [3.299, 8.544, 7.165], [5.31, 9.727, 10.478], [1.625, 3.21, 4.112], [7.372, 4.097, 6.719], [10.143, 0.402, 9.494], [3.023, 4.776, 1.188], [8.079, 7.213, 6.528], [7.611, 3.875, 2.51], [8.012, 9.012, 4.541], [1.672, 8.266, 3.134], [3.177, 4.485, 6.382], [4.53, 2.342, 6.638], [1.201, 0.178, 2.662], [8.468, 8.579, 1.885], [2.326, 2.235, 7.927], [5.418, 1.06, 8.607], [0.404, 2.888, 9.517], [6.948, 1.505, 6.397], [5.058, 7.772, 5.38], [6.823, 0.005, 2.828], [1.416, 5.7, 3.071], [8.766, 10.189, 7.346], [6.158, 8.015, 2.977], [5.17, 10.203, 6.394], [0.65, 4.856, 6.138], [0.067, 7.893, 7.253], [7.595, 0.089, 9.68], [2.196, 6.847, 5.345], [2.463, 9.938, 5.012]], "Si": [[2.35, 0.761, 1.637], [6.186, 4.409, 2.997], [9.441, 3.448, 9.265], [8.769, 0.594, 8.692], [3.469, 3.258, 7.424], [4.876, 8.633, 6.756], [7.416, 9.044, 3.033], [8.62, 7.388, 0.746], [5.304, 7.059, 3.97], [8.884, 4.365, 1.628], [2.28, 6.894, 3.671], [6.072, 0.519, 9.958], [2.013, 5.62, 6.472], [8.11, 2.612, 6.68], [5.512, 1.108, 6.978], [4.142, 5.932, 1.56], [1.312, 9.668, 3.873]], "Ta": [[5.537, 7.933, 9.898], [10.541, 6.488, 8.837], [10.314, 3.892, 4.68], [1.3, 1.189, 9.206], [7.655, 5.606, 5.611], [1.617, 9.066, 6.543], [5.518, 1.314, 2.379], [9.093, 8.829, 6.099], [1.553, 3.86, 2.39], [2.785, 5.447, 9.67]]}}, "structure_relaxed_by_dft": {"cubic_cell_side_angstrom": 10.553, "positions_angstrom": {"N": [[6.117, 5.545, 4.231], [0.142, 9.299, 5.098], [3.928, 0.482, 2.283], [2.055, 6.286, 8.027], [9.406, 2.56, 5.575], [8.94, 5.275, 4.563], [9.694, 7.514, 10.039], [5.746, 7.984, 8.056], [3.866, 6.718, 3.054], [10.18, 3.755, 2.506], [8.65, 2.244, 8.307], [4.06, 6.774, 10.535]], "O": [[1.003, 5.539, 10.21], [2.165, 0.358, 0.098], [5.517, 5.171, 1.658], [1.392, 10.38, 7.771], [5.279, 3.008, 3.233], [2.151, 2.386, 1.49], [3.767, 4.087, 8.792], [5.924, 1.64, 0.544], [8.786, 5.943, 1.532], [7.1, 7.33, 0.086], [8.732, 3.64, 0.179], [9.502, 4.871, 8.551], [3.37, 8.584, 7.18], [5.262, 9.737, 10.408], [1.631, 3.315, 4.117], [7.386, 4.081, 6.718], [10.142, 0.335, 9.488], [2.949, 4.857, 1.18], [8.167, 7.206, 6.504], [7.541, 3.799, 2.478], [8.037, 9.079, 4.537], [1.701, 8.324, 3.134], [3.123, 4.44, 6.339], [4.526, 2.344, 6.604], [1.242, 0.242, 2.737], [8.508, 8.557, 1.903], [2.312, 2.212, 7.936], [5.439, 1.095, 8.569], [0.395, 2.813, 9.592], [6.972, 1.53, 6.349], [5.119, 7.746, 5.385], [6.863, 0.003, 2.773], [1.35, 5.761, 3.127], [8.727, 10.174, 7.351], [6.195, 8.013, 2.992], [5.249, 10.199, 6.376], [0.595, 4.961, 6.156], [0.058, 7.92, 7.258], [7.581, 0.079, 9.688], [2.253, 6.885, 5.349], [2.487, 9.926, 5.069]], "Si": [[2.39, 0.807, 1.701], [6.123, 4.386, 2.955], [9.445, 3.41, 9.305], [8.762, 0.564, 8.695], [3.437, 3.235, 7.397], [4.931, 8.636, 6.742], [7.439, 9.054, 3.025], [8.601, 7.359, 0.762], [5.309, 7.039, 3.944], [8.838, 4.326, 1.654], [2.274, 6.926, 3.665], [6.049, 0.524, 9.929], [2.022, 5.63, 6.441], [8.151, 2.612, 6.678], [5.536, 1.129, 6.948], [4.112, 5.952, 1.525], [1.334, 9.692, 3.921]], "Ta": [[5.539, 7.946, 9.863], [10.514, 6.467, 8.804], [10.296, 3.907, 4.721], [1.283, 1.152, 9.193], [7.556, 5.614, 5.634], [1.649, 9.013, 6.582], [5.527, 1.301, 2.359], [9.106, 8.831, 6.086], [1.499, 3.927, 2.4], [2.801, 5.508, 9.612]]}}, "run_times": ["a learned potential's quench at 7 K/ps in LAMMPS, 4 melts to a run, 4 runs (398 to 401 atoms): 5,250 to 5,423 s each on 4 vCPUs (AMD EPYC).", "a learned potential's quench of 6 small cells in LAMMPS (80 atoms): 223 s on 4 vCPUs (AMD EPYC).", "r²SCAN relaxation, 6 runs (80 to 82 atoms): 44 to 96 s each on 16 vCPUs (AMD EPYC, Intel Xeon).", "r²SCAN single point, 6 runs (80 to 82 atoms): 9 to 11 s each on 16 vCPUs (AMD EPYC).", "HSE06 single point, 6 runs (80 to 82 atoms): 19 to 72 s each on 16 vCPUs (AMD EPYC, Intel Xeon)."]}